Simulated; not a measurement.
{"series": "Adsorption of Htfac on bare oxides", "what_changes": "the oxide", "about": "These values are gathered from the members' own records, and the series may have further members that aren't given here. A pair of members is compared in the methods that have both. The methods disagree on it if two put it in opposite orders, each by more than any stated margin, and it's otherwise too close to tell if one is within that margin. Signs are counted likewise. A percentage is null where the mean size is within the margin. Agreement between methods doesn't show that they're right.", "quantities": [{"quantity": "adsorption energy, in eV", "methods_and_checks": ["Plane-wave PAW DFT, with one adsorbate in a periodic slab's cell. A learned potential proposed the poses, r²SCAN+rVV10 relaxed the best, and the other functionals took its lowest structure, which they relaxed again on metals and left as it was elsewhere, so another form may be lower in them. Each value is for the lowest structure found in which the adsorbate stays whole, counted from the clean slab and the free adsorbate, and is negative for binding. A member that reacted in every start, or in effect in its lowest structure, is missing. Reactions weren't searched for and no barrier was calculated, so a member with no remark on a lower product may be only metastable too. Members can also differ in their cell, as each one's coverage shows, and unlike surfaces in their slab's thickness and in how fully they're ended."], "members": [{"member": "bare anatase TiO₂(101)", "note": "0.9 per nm²; O bonded to the surface's Ti at 2.19 Å; its class is unchecked against measurements. ", "r²SCAN+rVV10": -1.26, "rev-vdW-DF2": -1.01, "RPBE-D3": -0.96, "HSE06-D3": -1.24, "ωB97M-V": -1.31}, {"member": "bare monoclinic ZrO₂(-111)", "note": "0.8 per nm²; O bonded to the surface's Zr at 2.27 Å; the search also met a lower product of a reaction, at -2.88 eV in r²SCAN+rVV10; its class is unchecked against measurements", "r²SCAN+rVV10": -2.3, "rev-vdW-DF2": -1.85, "RPBE-D3": -1.31, "HSE06-D3": -2.39, "ωB97M-V": -2.59}, {"member": "bare monoclinic HfO₂(-111)", "note": "0.8 per nm²; O bonded to the surface's Hf at 2.04 Å; the search also met a lower product of a reaction, at -3.08 eV in r²SCAN+rVV10; its class is unchecked against measurements", "r²SCAN+rVV10": -2.27, "rev-vdW-DF2": -1.77, "RPBE-D3": -1.33, "HSE06-D3": -2.3, "ωB97M-V": -2.51}], "agreement": {"margin": 0.05, "all methods": {"on_each_member's_sign": {"agree": 3, "disagree": 0}, "on_each_pair's_order": {"agree": 2, "disagree": 0, "too_close_to_tell": 1}}, "rev-vdW-DF2 against r²SCAN+rVV10": {"on_each_member's_sign": {"agree": 3, "disagree": 0}, "on_each_pair's_order": {"agree": 2, "disagree": 0, "too_close_to_tell": 1}, "mean_difference": 0.4, "mean_absolute_difference_as_percent_of_the_mean_size": 20.6, "mean_absolute_difference_in_changes_between_members_as_percent_of_their_mean_size": 24.0}, "RPBE-D3 against r²SCAN+rVV10": {"on_each_member's_sign": {"agree": 3, "disagree": 0}, "on_each_pair's_order": {"agree": 2, "disagree": 0, "too_close_to_tell": 1}, "mean_difference": 0.743, "mean_absolute_difference_as_percent_of_the_mean_size": 38.3, "mean_absolute_difference_in_changes_between_members_as_percent_of_their_mean_size": 66.3}, "HSE06-D3 against r²SCAN+rVV10": {"on_each_member's_sign": {"agree": 3, "disagree": 0}, "on_each_pair's_order": {"agree": 2, "disagree": 0, "too_close_to_tell": 1}, "mean_difference": -0.0333, "mean_absolute_difference_as_percent_of_the_mean_size": 2.4, "mean_absolute_difference_in_changes_between_members_as_percent_of_their_mean_size": 10.6}, "ωB97M-V against r²SCAN+rVV10": {"on_each_member's_sign": {"agree": 3, "disagree": 0}, "on_each_pair's_order": {"agree": 2, "disagree": 0, "too_close_to_tell": 1}, "mean_difference": -0.193, "mean_absolute_difference_as_percent_of_the_mean_size": 9.9, "mean_absolute_difference_in_changes_between_members_as_percent_of_their_mean_size": 23.1}}}]}